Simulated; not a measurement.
{"material": "P6₃/mmc BN(0001) on R3c BaB₂O₄(11-20)", "family": "junctions of semiconductors and insulators", "design": {"substrate": "BaB2O4", "film": "BN", "fit": 1}, "method": "One abrupt interface between two stoichiometric slabs in vacuum, at 0 K, with the film strained to the substrate. Indices are on the axes of each space group's standard setting. Each crystal was relaxed beforehand in r²SCAN+rVV10 in VASP. The learned potential PET-MAD ranked its faces and endings, and with D3 chose the arrangement, and but for magnetic metals and some other magnets set the film's thinning and inner displacements and each slab's far face, which DFT holds as they are. r²SCAN+rVV10 in our DFT code (PAW, 480 eV, dipole correction) relaxed up to 6 Å on each side of the interface, and the same atoms of each slab alone, for up to three pairs of endings. The values are those of the pair with the highest work of separation less the cost of its two cuts, which is the potential's less what the bare slabs gain in DFT. Band edges are those of the unstrained bulk crystals in HSE06, plus any spin–orbit shift from r²SCAN in VASP, lined up by the atoms' potentials in each slab's middle, and followed to the interface along any field there.", "check_against_measurements": {"summary": "The valence offsets were compared with published measurements on 103 pairs, whatever face was measured, and the conduction offsets on 40, many of them derived from measured gaps. They were 0.91 and 0.93 eV off (root mean square). Half of the valence offsets were within 0.38 eV, but 19 missed by over 1 eV, and the worst by 3.9 eV. Sorted afterwards, those with a face that is said to be made neutral by a partly filled plane, or with a warning of a field, did no better than predicting no change, and those with a gap of over 6 eV were about 1.2 eV off. The work and the dipole are unchecked. About a fifth of the library was added after this comparison: most of its magnets, ordered alloys and semimetals, every crystal of over 24 atoms, and those with Pr, Nd or a noble gas.", "properties": {"valence offset": {"bar": "missed, with a mean error in a change of 0.92 eV, against a bar of 0.35 and 1.76 for predicting no change", "least_change_taken_as_resolved": "0.95 eV"}, "conduction offset": {"bar": "missed, with a mean error in a change of 0.70 eV, against a bar of 0.35 and 1.42 for predicting no change", "least_change_taken_as_resolved": "0.95 eV"}}}, "warnings": ["Only those faces of BaB₂O₄ that have small cells were tried, so it may have one of lower energy.", "Nothing tests how far the two crystals would react in time, or whether this interface could be grown. Other faces, endings or oxygen contents can give very different values."], "caution": "Some of these results are doubtful; see the notes after them.", "substrate": {"formula": "BaB2O4", "space_group": "R3c", "lattice_lengths_A": [12.534, 12.534, 12.445], "face": "(11-20)", "cells_in_the_ending": 1, "outer_planes_before_relaxing": "O₂, Ba₂O at 0.5 Å, BaO at 0.9 Å, B₂O₂ at 1.3 Å", "on_the_relaxed_bare_face": "each element's outermost atom lies at a depth of 0.0 Å for O, 0.4 Å for Ba and 1.2 Å for B", "hse06_gap_eV": 6.72, "r2scan_rvv10_gap_without_spin_orbit_coupling_eV": 5.47, "spin_orbit_coupling_included": true, "bare_ionisation_energy_eV": 6.59, "bare_electron_affinity_eV": -0.13}, "film": {"formula": "BN", "space_group": "P6_3/mmc", "lattice_lengths_A": [2.502, 2.502, 6.471], "face": "(0001)", "cells_in_the_ending": 1, "outer_planes_before_relaxing": "BN, BN at 3.2 Å", "on_the_relaxed_bare_face": "each element's outermost atom lies at a depth of 0.0 Å for N and 0.1 Å for B", "note": "The lattice lengths are the unstrained crystal's, and the bare levels the strained film's.", "hse06_gap_eV": 5.52, "r2scan_rvv10_gap_without_spin_orbit_coupling_eV": 4.72, "spin_orbit_coupling_included": false, "bare_ionisation_energy_eV": 6.12, "bare_electron_affinity_eV": 0.6}, "fit": "18 cells of BN(0001) on 1 of BaB₂O₄(11-20), with [01-10] along [1-10-1], in 90.1 Å² and 342 atoms; the film is strained by −3.6% and −4.3% in the plane and −2.1% along its normal", "values": {"valence_offset_eV": 1.35, "conduction_offset_eV": 0.15, "work_of_separation_J_per_m2": 0.46, "shortest_distance_across_A": 1.55, "interface_dipole_eV": 0.88, "alignment": "between types I and II, as the two conduction edges are nearly level"}, "standard_errors": {}, "definitions": {"valence_offset_eV": "The film's valence edge less the substrate's.", "conduction_offset_eV": "The film's conduction edge less the substrate's.", "work_of_separation_J_per_m2": "The energy to part the interface into two relaxed slabs, with the film still strained.", "shortest_distance_across_A": "The shortest distance between an atom of the substrate and one of the film.", "interface_dipole_eV": "How far joining raises the film's levels against the substrate's, from where a common vacuum level puts them."}, "search": ["the learned potential PET-MAD, with D3's dispersion, relaxed 32 placings, and has a work of separation of 0.48 J/m² for this one", "BaB₂O₄ ends, before relaxing and in one cell of its face, in O₂, Ba₂O at 0.5 Å, BaO at 0.9 Å, B₂O₂ at 1.3 Å", "BN ends, before relaxing and in one cell of its face, in BN, BN at 3.2 Å"], "other_endings": [], "bonding": "shortest distance across 1.55 Å (B–O, the film's atom first); contacts within 1.17 times their covalent radii and 0.7 Å of both atoms' shortest: B–O 1.1 per nm² at 1.55 Å, N–Ba 4.4 per nm² at 2.97–3.31 Å, B–Ba 7.8 per nm² at 3.18–3.44 Å", "structure": {"cell_A": [[8.341, 0.0, 0.0], [-2.151, 10.797, 0.0], [0.0, 0.0, 50.4]], "symbols": "O O Ba Ba O O Ba B B O O B O O B O B O O B O O B O O B O B O O B O O B B Ba O O Ba Ba O O O O Ba Ba O O Ba B B O O B O O B O B O O B O O B O O B O B O O B O O B B Ba O O Ba Ba O O O O Ba Ba O O Ba B B O O B O O B O B O O B O O B O O B O B O O B O O B B Ba O O Ba Ba O O B N B N B N B N B N B N B N B N B N B N B N B N B N B N B N B N B N B N B N B N B N B N B N B N B N B N B N B N B N B N B N B N B N B N B N B N B N B N B N B N B N B N B N B N B N B N B N B N B N B N B N B N B N B N B N B N B N B N B N B N B N B N B N B N B N B N B N B N B N B N B N B N B N B N B N B N B N B N B N B N B N B N B N B N B N B N B N B N B N B N B N B N B N B N B N B N B N B N B N B N B N B N B N B N B N B N B N B N", "substrate_atoms": 126, "positions_from_the_learned_potential_A": [[5.58, 8.43, 6.74], [-0.62, 10.65, 7.12], [-0.64, 7.1, 7.17], [6.51, 3.11, 7.47], [5.52, 5.43, 7.44], [4.08, 2.24, 7.8], [1.86, 10.38, 7.78], [5.4, 8.79, 7.96], [1.13, 0.35, 8.26], [2.05, 3.55, 7.98], [3.41, 6.45, 8.05], [4.64, 5.87, 8.32], [0.0, 1.17, 8.49], [0.05, 4.83, 8.28], [3.18, 2.92, 8.5], [4.32, 9.53, 8.48], [1.16, 4.28, 8.76], [1.54, 7.83, 8.69], [6.33, 8.36, 8.98], [2.64, 7.14, 8.98], [1.93, 0.09, 9.42], [4.95, 5.73, 9.71], [-0.31, 1.73, 9.74], [3.33, 3.0, 9.91], [6.96, 2.5, 9.91], [4.14, 9.82, 9.84], [1.42, 4.38, 10.15], [6.25, 8.66, 10.33], [3.01, 10.38, 10.25], [3.11, 7.09, 10.33], [1.72, 0.65, 10.68], [0.56, 1.45, 10.79], [5.17, 9.48, 10.72], [4.25, 6.38, 10.74], [2.45, 3.67, 10.78], [-1.05, 5.35, 11.13], [-1.25, 8.18, 11.23], [2.49, 0.45, 11.72], [1.28, 8.72, 11.63], [4.97, 1.82, 11.68], [4.71, 6.33, 11.98], [2.63, 3.58, 12.09], [6.8, 3.58, 12.95], [0.54, 6.33, 13.06], [0.79, 1.94, 13.37], [5.42, 8.84, 13.42], [6.51, 0.51, 13.55], [2.94, 8.19, 13.88], [3.07, 5.41, 13.91], [6.62, 3.79, 14.24], [0.09, 6.5, 14.29], [0.98, 9.45, 14.3], [4.53, 1.53, 14.36], [5.76, 0.86, 14.57], [-1.1, 7.15, 14.61], [-1.13, 10.52, 14.73], [2.12, 8.76, 14.75], [5.51, 4.46, 14.78], [0.0, 9.97, 15.15], [2.61, 2.75, 15.17], [7.55, 3.3, 15.18], [3.71, 2.04, 15.38], [0.85, 6.03, 15.4], [6.09, 0.64, 15.91], [6.8, 7.43, 15.93], [2.3, 8.69, 16.13], [5.71, 8.14, 16.14], [5.25, 4.58, 16.16], [0.26, 9.86, 16.53], [7.37, 3.36, 16.56], [4.12, 5.12, 16.58], [4.14, 1.76, 16.7], [0.51, 6.26, 16.74], [-0.72, 6.93, 16.95], [6.23, 4.05, 17.01], [5.34, 1.1, 17.02], [1.37, 9.19, 17.07], [8.31, 0.01, 17.41], [-0.16, 2.79, 17.44], [1.27, 5.91, 17.76], [2.33, 3.44, 17.89], [3.88, 7.33, 17.94], [5.78, 0.93, 18.25], [1.55, 8.98, 18.36], [5.72, 8.98, 19.22], [1.61, 0.93, 19.33], [-0.29, 7.27, 19.6], [6.54, 3.34, 19.65], [5.55, 5.85, 19.73], [4.04, 2.77, 20.07], [2.04, 10.79, 20.16], [5.55, 9.11, 20.53], [1.17, 1.03, 20.57], [2.15, 4.09, 20.58], [3.6, 6.9, 20.57], [4.77, 6.12, 20.73], [-0.0, 1.73, 20.95], [-0.01, 5.02, 21.05], [3.23, 3.29, 20.97], [4.5, 9.8, 21.13], [1.12, 4.46, 21.44], [1.65, 8.02, 21.36], [6.44, 8.47, 21.42], [2.71, 7.27, 21.57], [1.88, 0.46, 21.65], [4.98, 5.69, 22.05], [7.88, 1.84, 22.29], [3.36, 3.07, 22.34], [6.77, 2.53, 22.55], [4.24, 9.75, 22.53], [1.33, 4.22, 22.81], [6.24, 8.37, 22.81], [3.13, 10.32, 22.98], [3.04, 6.81, 22.88], [1.56, 0.66, 23.02], [0.32, 1.26, 23.27], [5.12, 9.02, 23.32], [4.18, 6.07, 23.13], [2.44, 3.54, 23.33], [7.21, 5.03, 23.48], [-1.24, 7.67, 23.54], [2.41, 0.27, 23.95], [1.13, 8.71, 23.8], [4.7, 1.71, 24.21], [4.61, 5.64, 24.31], [2.68, 3.28, 24.58], [0.81, 6.12, 43.66], [0.12, 4.92, 43.66], [0.13, 4.91, 40.4], [0.82, 6.11, 40.4], [0.81, 6.13, 37.15], [0.12, 4.92, 37.16], [0.12, 4.92, 33.99], [0.81, 6.12, 33.99], [0.85, 6.1, 29.92], [0.17, 4.89, 30.2], [0.18, 3.62, 27.19], [0.86, 4.76, 26.7], [0.8, 8.52, 43.66], [0.11, 7.32, 43.66], [0.11, 7.31, 40.4], [0.8, 8.51, 40.4], [0.8, 8.53, 37.15], [0.11, 7.32, 37.16], [0.11, 7.32, 33.99], [0.8, 8.52, 33.99], [0.83, 8.53, 30.15], [0.15, 7.33, 29.84], [0.16, 5.97, 26.48], [0.85, 7.21, 26.45], [2.93, 0.12, 43.66], [0.09, 9.72, 43.66], [0.1, 9.7, 40.4], [2.94, 0.11, 40.4], [2.93, 0.13, 37.15], [0.09, 9.72, 37.16], [0.09, 9.72, 33.99], [2.93, 0.13, 33.99], [2.97, 0.1, 30.88], [0.14, 9.69, 30.57], [0.13, 8.38, 26.81], [0.83, 9.57, 27.12], [2.92, 2.52, 43.66], [2.23, 1.32, 43.66], [2.24, 1.31, 40.4], [2.92, 2.51, 40.4], [2.92, 2.53, 37.15], [2.23, 1.33, 37.16], [2.23, 1.32, 33.99], [2.92, 2.53, 33.99], [2.96, 2.55, 30.93], [2.28, 1.32, 31.09], [0.13, 10.77, 27.46], [2.96, 1.2, 27.66], [7.07, 4.92, 43.66], [6.38, 3.72, 43.66], [6.39, 3.71, 40.4], [7.08, 4.91, 40.4], [7.07, 4.93, 37.15], [6.38, 3.72, 37.16], [6.39, 3.72, 33.99], [7.08, 4.93, 33.99], [7.11, 4.9, 30.17], [6.43, 3.74, 30.6], [6.44, 2.43, 27.46], [7.12, 3.64, 27.21], [-1.28, 7.32, 43.66], [6.37, 6.12, 43.66], [6.38, 6.11, 40.4], [-1.27, 7.31, 40.4], [-1.28, 7.33, 37.15], [6.37, 6.12, 37.16], [6.37, 6.12, 33.99], [-1.28, 7.32, 33.99], [-1.25, 7.33, 29.88], [6.42, 6.09, 29.79], [6.4, 4.77, 26.69], [7.1, 5.96, 26.33], [-1.3, 9.72, 43.66], [6.35, 8.52, 43.66], [6.36, 8.5, 40.4], [-1.29, 9.71, 40.4], [-1.3, 9.73, 37.15], [6.36, 8.52, 37.16], [6.36, 8.52, 33.99], [-1.29, 9.72, 33.99], [-1.27, 9.7, 30.55], [6.4, 8.54, 30.13], [6.38, 7.21, 26.35], [-1.26, 8.39, 26.76], [0.84, 1.32, 43.66], [0.15, 0.12, 43.66], [0.16, 0.11, 40.4], [0.85, 1.31, 40.4], [0.84, 1.33, 37.15], [0.15, 0.13, 37.16], [0.15, 0.12, 33.99], [0.84, 1.33, 33.99], [0.87, 1.31, 31.05], [0.19, 0.08, 30.93], [6.39, 9.58, 27.07], [-1.28, 10.75, 27.51], [0.82, 3.72, 43.66], [0.14, 2.52, 43.66], [0.14, 2.51, 40.4], [0.83, 3.71, 40.4], [0.83, 3.73, 37.15], [0.14, 2.52, 37.16], [0.14, 2.52, 33.99], [0.83, 3.73, 33.99], [0.86, 3.74, 30.63], [0.18, 2.55, 31.0], [0.19, 1.2, 27.6], [0.86, 2.45, 27.62], [4.98, 6.12, 43.66], [4.29, 4.92, 43.66], [4.3, 4.91, 40.4], [4.99, 6.11, 40.4], [4.98, 6.13, 37.15], [4.29, 4.92, 37.16], [4.29, 4.92, 33.99], [4.98, 6.12, 33.99], [5.01, 6.1, 29.83], [4.34, 4.89, 30.13], [4.34, 3.65, 27.09], [5.02, 4.73, 26.51], [4.97, 8.52, 43.66], [4.28, 7.32, 43.66], [4.28, 7.31, 40.4], [4.97, 8.51, 40.4], [4.97, 8.53, 37.15], [4.28, 7.32, 37.16], [4.28, 7.32, 33.99], [4.97, 8.52, 33.99], [5.0, 8.53, 30.11], [4.32, 7.34, 29.75], [4.35, 5.9, 25.79], [5.01, 7.22, 26.14], [7.1, 0.12, 43.66], [4.26, 9.72, 43.66], [4.27, 9.7, 40.4], [7.11, 0.11, 40.4], [7.1, 0.13, 37.15], [4.26, 9.72, 37.16], [4.26, 9.72, 33.99], [7.11, 0.13, 33.99], [7.13, 0.09, 30.85], [4.31, 9.7, 30.5], [4.33, 8.41, 26.43], [4.99, 9.6, 26.91], [7.09, 2.52, 43.66], [6.4, 1.32, 43.66], [6.41, 1.31, 40.4], [7.1, 2.51, 40.4], [7.09, 2.53, 37.15], [6.4, 1.33, 37.16], [6.4, 1.32, 33.99], [7.09, 2.53, 33.99], [7.13, 2.55, 30.91], [6.44, 1.31, 31.04], [4.31, 10.78, 27.26], [7.12, 1.19, 27.58], [2.9, 4.92, 43.66], [2.21, 3.72, 43.66], [2.22, 3.71, 40.4], [2.91, 4.91, 40.4], [2.9, 4.93, 37.15], [2.21, 3.72, 37.16], [2.22, 3.72, 33.99], [2.91, 4.93, 33.99], [2.94, 4.9, 30.18], [2.26, 3.75, 30.66], [2.27, 2.46, 27.55], [2.95, 3.67, 27.26], [2.89, 7.32, 43.66], [2.2, 6.12, 43.66], [2.21, 6.11, 40.4], [2.9, 7.31, 40.4], [2.89, 7.33, 37.15], [2.2, 6.12, 37.16], [2.2, 6.12, 33.99], [2.89, 7.32, 33.99], [2.93, 7.33, 29.84], [2.25, 6.09, 29.84], [2.27, 4.77, 26.63], [2.91, 5.94, 26.15], [2.87, 9.72, 43.66], [2.18, 8.52, 43.66], [2.19, 8.5, 40.4], [2.88, 9.71, 40.4], [2.87, 9.73, 37.15], [2.19, 8.52, 37.16], [2.19, 8.52, 33.99], [2.88, 9.72, 33.99], [2.91, 9.71, 30.49], [2.23, 8.54, 30.09], [2.26, 7.16, 26.34], [2.9, 8.44, 26.42], [5.01, 1.32, 43.66], [4.32, 0.12, 43.66], [4.33, 0.11, 40.4], [5.02, 1.31, 40.4], [5.01, 1.33, 37.15], [4.32, 0.13, 37.16], [4.32, 0.12, 33.99], [5.01, 1.33, 33.99], [5.05, 1.33, 31.0], [4.37, 0.08, 30.89], [2.22, 9.58, 26.93], [2.9, 10.79, 27.23], [5.0, 3.72, 43.66], [4.31, 2.52, 43.66], [4.31, 2.51, 40.4], [5.0, 3.71, 40.4], [5.0, 3.73, 37.15], [4.31, 2.52, 37.16], [4.31, 2.52, 33.99], [5.0, 3.73, 33.99], [5.03, 3.74, 30.57], [4.35, 2.56, 30.95], [4.35, 1.21, 27.52], [5.04, 2.45, 27.45]], "relaxed_positions_A": [[5.58, 8.43, 6.74], [-0.62, 10.65, 7.12], [-0.64, 7.1, 7.17], [6.51, 3.11, 7.47], [5.52, 5.43, 7.44], [4.08, 2.24, 7.8], [1.86, 10.38, 7.78], [5.4, 8.79, 7.96], [1.13, 0.35, 8.26], [2.05, 3.55, 7.98], [3.41, 6.45, 8.05], [4.64, 5.87, 8.32], [0.0, 1.17, 8.49], [0.05, 4.83, 8.28], [3.18, 2.92, 8.5], [4.32, 9.53, 8.48], [1.16, 4.28, 8.76], [1.54, 7.83, 8.69], [6.33, 8.36, 8.98], [2.64, 7.14, 8.98], [1.93, 0.09, 9.42], [4.95, 5.73, 9.71], [-0.31, 1.73, 9.74], [3.33, 3.0, 9.91], [6.96, 2.5, 9.91], [4.14, 9.82, 9.84], [1.42, 4.38, 10.15], [6.25, 8.66, 10.33], [3.01, 10.38, 10.25], [3.11, 7.09, 10.33], [1.72, 0.65, 10.68], [0.56, 1.45, 10.79], [5.17, 9.48, 10.72], [4.25, 6.38, 10.74], [2.45, 3.67, 10.78], [-1.05, 5.35, 11.13], [-1.25, 8.18, 11.23], [2.49, 0.45, 11.72], [1.28, 8.72, 11.63], [4.97, 1.82, 11.68], [4.71, 6.33, 11.98], [2.63, 3.58, 12.09], [6.8, 3.58, 12.95], [0.54, 6.33, 13.06], [0.79, 1.94, 13.37], [5.42, 8.84, 13.42], [6.51, 0.51, 13.55], [2.94, 8.19, 13.88], [3.07, 5.41, 13.91], [6.62, 3.79, 14.24], [0.09, 6.5, 14.29], [0.98, 9.45, 14.3], [4.53, 1.53, 14.36], [5.76, 0.86, 14.57], [-1.1, 7.15, 14.61], [-1.13, 10.52, 14.73], [2.12, 8.76, 14.75], [5.51, 4.46, 14.78], [0.0, 9.97, 15.15], [2.61, 2.75, 15.17], [7.55, 3.3, 15.18], [3.71, 2.04, 15.38], [0.85, 6.03, 15.4], [6.09, 0.64, 15.91], [6.8, 7.43, 15.93], [2.3, 8.69, 16.13], [5.71, 8.14, 16.14], [5.25, 4.58, 16.16], [0.26, 9.86, 16.53], [7.37, 3.36, 16.56], [4.12, 5.12, 16.58], [4.14, 1.76, 16.7], [0.51, 6.26, 16.74], [-0.72, 6.93, 16.95], [6.23, 4.05, 17.01], [5.34, 1.1, 17.02], [1.37, 9.19, 17.07], [8.31, 0.01, 17.41], [-0.16, 2.79, 17.44], [1.27, 5.91, 17.76], [2.33, 3.44, 17.89], [3.88, 7.33, 17.94], [5.78, 0.93, 18.25], [1.55, 8.98, 18.36], [5.72, 8.98, 19.22], [1.61, 0.93, 19.33], [-0.28, 7.27, 19.63], [6.54, 3.35, 19.68], [5.54, 5.85, 19.71], [4.04, 2.76, 20.07], [2.04, 10.78, 20.2], [5.56, 9.12, 20.53], [1.17, 1.03, 20.57], [2.15, 4.1, 20.56], [3.6, 6.92, 20.56], [4.76, 6.13, 20.73], [0.01, 1.74, 20.94], [-0.01, 5.02, 21.01], [3.23, 3.29, 20.97], [4.52, 9.84, 21.13], [1.12, 4.48, 21.43], [1.66, 8.04, 21.37], [6.44, 8.48, 21.41], [2.73, 7.28, 21.58], [1.88, 0.46, 21.64], [5.0, 5.7, 22.04], [7.89, 1.86, 22.29], [3.35, 3.07, 22.33], [6.78, 2.55, 22.55], [4.26, 9.78, 22.53], [1.32, 4.25, 22.79], [6.27, 8.4, 22.81], [3.15, 10.35, 22.99], [3.05, 6.82, 22.89], [1.57, 0.67, 23.02], [0.33, 1.27, 23.27], [5.15, 9.06, 23.31], [4.19, 6.07, 23.14], [2.43, 3.54, 23.33], [7.21, 5.06, 23.53], [-1.19, 7.69, 23.5], [2.44, 0.29, 23.93], [1.17, 8.73, 23.87], [4.69, 1.74, 24.27], [4.63, 5.63, 24.32], [2.64, 3.28, 24.57], [0.87, 6.12, 43.71], [0.18, 4.91, 43.71], [0.19, 4.9, 40.44], [0.87, 6.1, 40.44], [0.87, 6.12, 37.2], [0.18, 4.92, 37.2], [0.18, 4.92, 34.03], [0.87, 6.12, 34.03], [0.8, 6.08, 29.9], [0.11, 4.88, 30.19], [0.21, 3.59, 27.27], [0.89, 4.74, 26.81], [0.85, 8.51, 43.71], [0.16, 7.31, 43.71], [0.17, 7.3, 40.44], [0.86, 8.5, 40.44], [0.85, 8.52, 37.2], [0.16, 7.32, 37.2], [0.17, 7.32, 34.03], [0.85, 8.52, 34.03], [0.78, 8.51, 30.14], [0.1, 7.31, 29.82], [0.19, 5.93, 26.56], [0.87, 7.17, 26.5], [2.99, 0.12, 43.71], [0.15, 9.71, 43.71], [0.16, 9.7, 40.44], [3.0, 0.1, 40.44], [2.99, 0.12, 37.2], [0.15, 9.72, 37.2], [0.15, 9.72, 34.03], [2.99, 0.12, 34.03], [2.91, 0.07, 30.88], [0.08, 9.66, 30.59], [0.16, 8.34, 26.88], [0.86, 9.54, 27.16], [2.97, 2.52, 43.71], [2.28, 1.31, 43.71], [2.29, 1.3, 40.44], [2.98, 2.5, 40.44], [2.97, 2.52, 37.2], [2.29, 1.32, 37.2], [2.29, 1.32, 34.03], [2.98, 2.52, 34.03], [2.9, 2.53, 30.92], [2.22, 1.3, 31.08], [0.16, 10.74, 27.52], [2.99, 1.17, 27.72], [7.13, 4.92, 43.71], [6.44, 3.71, 43.71], [6.45, 3.7, 40.44], [7.14, 4.9, 40.44], [7.13, 4.92, 37.2], [6.44, 3.72, 37.2], [6.44, 3.72, 34.03], [7.13, 4.92, 34.03], [7.05, 4.88, 30.18], [6.37, 3.72, 30.6], [6.48, 2.39, 27.51], [7.14, 3.61, 27.25], [-1.23, 7.31, 43.71], [6.43, 6.11, 43.71], [6.43, 6.1, 40.44], [-1.22, 7.3, 40.44], [-1.23, 7.32, 37.2], [6.43, 6.12, 37.2], [6.43, 6.12, 34.03], [-1.22, 7.32, 34.03], [-1.3, 7.31, 29.88], [6.37, 6.06, 29.78], [6.43, 4.73, 26.73], [7.14, 5.92, 26.37], [-1.24, 9.71, 43.71], [6.41, 8.51, 43.71], [6.42, 8.5, 40.44], [-1.23, 9.7, 40.44], [-1.24, 9.72, 37.2], [6.41, 8.52, 37.2], [6.41, 8.52, 34.03], [-1.24, 9.72, 34.03], [-1.32, 9.67, 30.58], [6.34, 8.51, 30.14], [6.41, 7.17, 26.41], [-1.23, 8.34, 26.85], [0.9, 1.32, 43.71], [0.21, 0.11, 43.71], [0.21, 0.1, 40.44], [0.9, 1.3, 40.44], [0.9, 1.32, 37.2], [0.21, 0.12, 37.2], [0.21, 0.12, 34.03], [0.9, 1.32, 34.03], [0.82, 1.29, 31.06], [0.14, 0.06, 30.95], [6.42, 9.54, 27.15], [-1.24, 10.71, 27.59], [0.88, 3.72, 43.71], [0.19, 2.51, 43.71], [0.2, 2.5, 40.44], [0.89, 3.7, 40.44], [0.88, 3.72, 37.2], [0.19, 2.52, 37.2], [0.19, 2.52, 34.03], [0.88, 3.72, 34.03], [0.8, 3.72, 30.63], [0.13, 2.53, 31.0], [0.23, 1.17, 27.68], [0.9, 2.42, 27.68], [5.04, 6.12, 43.71], [4.35, 4.91, 43.71], [4.36, 4.9, 40.44], [5.04, 6.1, 40.44], [5.04, 6.12, 37.2], [4.35, 4.92, 37.2], [4.35, 4.92, 34.03], [5.04, 6.12, 34.03], [4.97, 6.08, 29.82], [4.28, 4.87, 30.11], [4.37, 3.62, 27.13], [5.05, 4.68, 26.51], [5.02, 8.51, 43.71], [4.33, 7.31, 43.71], [4.34, 7.3, 40.44], [5.03, 8.5, 40.44], [5.02, 8.52, 37.2], [4.33, 7.32, 37.2], [4.34, 7.32, 34.03], [5.03, 8.52, 34.03], [4.94, 8.51, 30.09], [4.27, 7.32, 29.72], [4.38, 5.88, 25.83], [5.04, 7.19, 26.17], [7.16, 0.12, 43.71], [4.32, 9.71, 43.71], [4.33, 9.7, 40.44], [7.17, 0.1, 40.44], [7.16, 0.12, 37.2], [4.32, 9.72, 37.2], [4.32, 9.72, 34.03], [7.16, 0.12, 34.03], [7.08, 0.08, 30.85], [4.26, 9.69, 30.47], [4.36, 8.39, 26.48], [5.03, 9.56, 26.97], [7.14, 2.52, 43.71], [6.46, 1.31, 43.71], [6.46, 1.3, 40.44], [7.15, 2.5, 40.44], [7.14, 2.52, 37.2], [6.46, 1.32, 37.2], [6.46, 1.32, 34.03], [7.15, 2.52, 34.03], [7.07, 2.53, 30.92], [6.39, 1.3, 31.04], [4.34, 10.75, 27.31], [7.16, 1.16, 27.64], [2.96, 4.92, 43.71], [2.27, 3.71, 43.71], [2.28, 3.7, 40.44], [2.97, 4.9, 40.44], [2.96, 4.92, 37.2], [2.27, 3.72, 37.2], [2.27, 3.72, 34.03], [2.96, 4.92, 34.03], [2.88, 4.88, 30.16], [2.2, 3.73, 30.64], [2.31, 2.43, 27.61], [2.98, 3.64, 27.31], [2.94, 7.31, 43.71], [2.26, 6.11, 43.71], [2.26, 6.1, 40.44], [2.95, 7.3, 40.44], [2.95, 7.32, 37.2], [2.26, 6.12, 37.2], [2.26, 6.12, 34.03], [2.95, 7.32, 34.03], [2.87, 7.31, 29.8], [2.2, 6.06, 29.79], [2.31, 4.75, 26.71], [2.95, 5.91, 26.19], [2.93, 9.71, 43.71], [2.24, 8.51, 43.71], [2.25, 8.5, 40.44], [2.94, 9.7, 40.44], [2.93, 9.72, 37.2], [2.24, 8.52, 37.2], [2.24, 8.52, 34.03], [2.93, 9.72, 34.03], [2.86, 9.69, 30.46], [2.17, 8.53, 30.05], [2.29, 7.13, 26.38], [2.94, 8.42, 26.42], [5.07, 1.32, 43.71], [4.38, 0.11, 43.71], [4.39, 0.1, 40.44], [5.07, 1.3, 40.44], [5.07, 1.32, 37.2], [4.38, 0.12, 37.2], [4.38, 0.12, 34.03], [5.07, 1.32, 34.03], [4.99, 1.3, 30.98], [4.31, 0.06, 30.86], [2.26, 9.55, 26.97], [2.93, 10.77, 27.26], [5.05, 3.72, 43.71], [4.36, 2.51, 43.71], [4.37, 2.5, 40.44], [5.06, 3.7, 40.44], [5.05, 3.72, 37.2], [4.36, 2.52, 37.2], [4.37, 2.52, 34.03], [5.05, 3.72, 34.03], [4.97, 3.72, 30.56], [4.3, 2.53, 30.93], [4.38, 1.18, 27.57], [5.07, 2.41, 27.49]], "largest_force_eV_per_A": 0.222}, "notes_on_the_results": {"warnings": ["In the slab of BN, the elements' potentials have shifted from the bulk's by amounts that differ by 0.38 eV, and their mean places its edges.", "The joined cell has rearranged, moving an atom of B in BN by 2.4 Å, and another search could end elsewhere.", "Alone, the slab of BN has rearranged, moving an atom of N by 1.8 Å, much as in the joined cell. Its bare levels are that slab's, and the work is measured against it."]}, "run_times": ["structure search with the learned potential PET-MAD and D3 (342 atoms): 1,959 s on 16 vCPUs (AMD EPYC).", "r²SCAN+rVV10 potentials and edges of a bulk crystal in our DFT code, 2 runs (4 to 42 atoms): 3 to 18 s each on 16 vCPUs (AMD EPYC).", "HSE06 band edges of a bulk crystal in our DFT code (42 atoms): 25 s on 60 vCPUs (AMD EPYC).", "HSE06 band edges of a bulk crystal in our DFT code (4 atoms): 4 s on 16 vCPUs (AMD EPYC).", "r²SCAN+rVV10 relaxation of a slab in our DFT code, 3 runs (126 to 342 atoms): 73 to 2,390 s each on 16 vCPUs (AMD EPYC, Intel Xeon).", "r²SCAN+rVV10 single point of a slab in our DFT code, 3 runs (126 to 342 atoms): 120 to 851 s each on 16 vCPUs (Intel Xeon)."]}